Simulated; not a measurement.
{"series": "Light impurities in OsAl, at Al vacancies", "what_changes": "the guest", "about": "These values are gathered from the members' own records, and the series may have further members that aren't given here. A pair of members is compared in the methods that have both. The methods disagree on it if two put it in opposite orders, each by more than any stated margin, and it's otherwise too close to tell if one is within that margin. Signs are counted likewise. A percentage is null where the mean size is within the margin. Agreement between methods doesn't show that they're right.", "quantities": [{"quantity": "the static solution energy from the guest's element, with the removed atom going to its own pure element, in eV", "methods_and_checks": ["Calculated in VASP, in an ideal crystal, at r²SCAN's structures, which began from learned potentials' searches. The other methods are single points. We found no sound measurement for this sort of guest and host, so these values are unchecked."], "members": [{"member": "H", "note": "The guest's element is taken as H₂ gas. That vacancy isn't a plain one: when alone a host atom takes another element's site, and with the guest a host atom takes another element's site.", "r²SCAN": 2.91, "r²SCAN+rVV10": 2.96, "PBEsol": 2.65, "RPBE": 2.72}, {"member": "He", "note": "The guest's element is taken as He gas. That vacancy isn't a plain one: when alone a host atom takes another element's site, and with the guest a host atom takes another element's site.", "r²SCAN": 4.94, "r²SCAN+rVV10": 5.0, "PBEsol": 4.69, "RPBE": 4.64}, {"member": "B", "note": "The guest's element is taken as α-rhombohedral B. That vacancy isn't a plain one: when alone a host atom takes another element's site.", "r²SCAN": 2.2, "r²SCAN+rVV10": 2.17, "PBEsol": 1.88, "RPBE": 1.97}, {"member": "C", "note": "The guest's element is taken as diamond, which is not its standard state. That vacancy isn't a plain one: when alone a host atom takes another element's site.", "r²SCAN": 4.06, "r²SCAN+rVV10": 4.1, "PBEsol": 3.9, "RPBE": 3.7}, {"member": "N", "note": "The guest's element is taken as N₂ gas. That vacancy isn't a plain one: when alone a host atom takes another element's site, and with the guest a host atom takes another element's site.", "r²SCAN": 3.44, "r²SCAN+rVV10": 3.42, "PBEsol": 3.26, "RPBE": 3.61}, {"member": "F", "note": "The guest's element is taken as F₂ gas. That vacancy isn't a plain one: when alone a host atom takes another element's site, and with the guest a host atom takes another element's site.", "r²SCAN": 1.07, "r²SCAN+rVV10": 1.06, "PBEsol": 1.14, "RPBE": 1.27}, {"member": "P", "note": "The guest's element is taken as P₂ gas, which is not its standard state. That vacancy isn't a plain one: when alone a host atom takes another element's site.", "r²SCAN": -0.59, "r²SCAN+rVV10": -0.82, "PBEsol": -1.13, "RPBE": -0.28}, {"member": "Cl", "note": "The guest's element is taken as Cl₂ gas. That vacancy isn't a plain one: when alone a host atom takes another element's site, and with the guest a host atom takes another element's site.", "r²SCAN": 4.63, "r²SCAN+rVV10": 4.48, "PBEsol": 4.23, "RPBE": 4.69}, {"member": "Ar", "note": "The guest's element is taken as Ar gas. That vacancy isn't a plain one: when alone a host atom takes another element's site, and with the guest a host atom takes another element's site. Its own record lists a doubt.", "r²SCAN": 9.44, "r²SCAN+rVV10": 9.32, "PBEsol": 8.86, "RPBE": 9.28}, {"member": "Br", "note": "The guest's element is taken as Br₂ gas, which is not its standard state. That vacancy isn't a plain one: when alone a host atom takes another element's site. Its own record lists a doubt.", "r²SCAN": 5.62, "r²SCAN+rVV10": 5.37, "PBEsol": 4.62, "RPBE": 5.43}, {"member": "I", "note": "The guest's element is taken as I₂ gas, which is not its standard state. In the lowest interstitial at least one of the host's atoms has left its own site, which may take a high barrier. The values assume that such an atom stays near, though it may go off altogether and leave the guest with a vacancy. That vacancy isn't a plain one: when alone a host atom takes another element's site. Its own record lists a doubt.", "r²SCAN": 4.86, "r²SCAN+rVV10": 4.55, "PBEsol": 4.07, "RPBE": 4.99}], "agreement": {"margin": 0.03, "all methods": {"on_each_member's_sign": {"agree": 11, "disagree": 0}, "on_each_pair's_order": {"agree": 51, "disagree": 4}}, "r²SCAN+rVV10 against r²SCAN": {"on_each_member's_sign": {"agree": 11, "disagree": 0}, "on_each_pair's_order": {"agree": 55, "disagree": 0}, "mean_difference": -0.0882, "mean_absolute_difference_as_percent_of_the_mean_size": 2.9, "mean_absolute_difference_in_changes_between_members_as_percent_of_their_mean_size": 5.2}, "PBEsol against r²SCAN": {"on_each_member's_sign": {"agree": 11, "disagree": 0}, "on_each_pair's_order": {"agree": 53, "disagree": 2}, "mean_difference": -0.401, "mean_absolute_difference_as_percent_of_the_mean_size": 10.4, "mean_absolute_difference_in_changes_between_members_as_percent_of_their_mean_size": 12.0}, "RPBE against r²SCAN": {"on_each_member's_sign": {"agree": 11, "disagree": 0}, "on_each_pair's_order": {"agree": 53, "disagree": 2}, "mean_difference": -0.0509, "mean_absolute_difference_as_percent_of_the_mean_size": 5.3, "mean_absolute_difference_in_changes_between_members_as_percent_of_their_mean_size": 9.1}}}, {"quantity": "the static binding energy of an interstitial guest to the vacancy, positive where they attract, in eV", "methods_and_checks": ["Calculated in VASP, in an ideal crystal, at r²SCAN's structures, which began from learned potentials' searches. The other methods are single points. We found no sound measurement for this sort of guest and host, so these values are unchecked."], "members": [{"member": "H", "note": "That vacancy isn't a plain one: when alone a host atom takes another element's site, and with the guest a host atom takes another element's site.", "r²SCAN": 0.88, "r²SCAN+rVV10": 0.89, "PBEsol": 0.87, "RPBE": 0.85}, {"member": "He", "note": "That vacancy isn't a plain one: when alone a host atom takes another element's site, and with the guest a host atom takes another element's site.", "r²SCAN": 3.24, "r²SCAN+rVV10": 3.3, "PBEsol": 3.24, "RPBE": 3.21}, {"member": "B", "note": "That vacancy isn't a plain one: when alone a host atom takes another element's site.", "r²SCAN": 2.03, "r²SCAN+rVV10": 2.17, "PBEsol": 2.26, "RPBE": 1.86}, {"member": "C", "note": "That vacancy isn't a plain one: when alone a host atom takes another element's site.", "r²SCAN": 0.72, "r²SCAN+rVV10": 0.78, "PBEsol": 0.75, "RPBE": 0.69}, {"member": "N", "note": "That vacancy isn't a plain one: when alone a host atom takes another element's site, and with the guest a host atom takes another element's site.", "r²SCAN": 0.8, "r²SCAN+rVV10": 0.78, "PBEsol": 0.74, "RPBE": 0.8}, {"member": "F", "note": "That vacancy isn't a plain one: when alone a host atom takes another element's site, and with the guest a host atom takes another element's site.", "r²SCAN": 3.29, "r²SCAN+rVV10": 3.36, "PBEsol": 3.36, "RPBE": 3.18}, {"member": "P", "note": "That vacancy isn't a plain one: when alone a host atom takes another element's site.", "r²SCAN": 6.53, "r²SCAN+rVV10": 6.72, "PBEsol": 6.65, "RPBE": 5.95}, {"member": "Cl", "note": "That vacancy isn't a plain one: when alone a host atom takes another element's site, and with the guest a host atom takes another element's site.", "r²SCAN": 4.55, "r²SCAN+rVV10": 4.65, "PBEsol": 4.5, "RPBE": 4.35}, {"member": "Ar", "note": "That vacancy isn't a plain one: when alone a host atom takes another element's site, and with the guest a host atom takes another element's site. Its own record lists a doubt.", "r²SCAN": 6.3, "r²SCAN+rVV10": 6.41, "PBEsol": 6.22, "RPBE": 5.95}, {"member": "Br", "note": "That vacancy isn't a plain one: when alone a host atom takes another element's site. Its own record lists a doubt.", "r²SCAN": 5.9, "r²SCAN+rVV10": 6.09, "PBEsol": 6.22, "RPBE": 5.63}, {"member": "I", "note": "In the lowest interstitial at least one of the host's atoms has left its own site, which may take a high barrier. The values assume that such an atom stays near, though it may go off altogether and leave the guest with a vacancy. That vacancy isn't a plain one: when alone a host atom takes another element's site. Its own record lists a doubt.", "r²SCAN": 8.77, "r²SCAN+rVV10": 8.94, "PBEsol": 8.67, "RPBE": 8.05}], "agreement": {"margin": 0.03, "all methods": {"on_each_member's_sign": {"agree": 11, "disagree": 0}, "on_each_pair's_order": {"agree": 51, "disagree": 0, "too_close_to_tell": 4}}, "r²SCAN+rVV10 against r²SCAN": {"on_each_member's_sign": {"agree": 11, "disagree": 0}, "on_each_pair's_order": {"agree": 54, "disagree": 0, "too_close_to_tell": 1}, "mean_difference": 0.0982, "mean_absolute_difference_as_percent_of_the_mean_size": 2.6, "mean_absolute_difference_in_changes_between_members_as_percent_of_their_mean_size": 2.6}, "PBEsol against r²SCAN": {"on_each_member's_sign": {"agree": 11, "disagree": 0}, "on_each_pair's_order": {"agree": 53, "disagree": 0, "too_close_to_tell": 2}, "mean_difference": 0.0427, "mean_absolute_difference_as_percent_of_the_mean_size": 2.5, "mean_absolute_difference_in_changes_between_members_as_percent_of_their_mean_size": 4.7}, "RPBE against r²SCAN": {"on_each_member's_sign": {"agree": 11, "disagree": 0}, "on_each_pair's_order": {"agree": 53, "disagree": 0, "too_close_to_tell": 2}, "mean_difference": -0.226, "mean_absolute_difference_as_percent_of_the_mean_size": 5.8, "mean_absolute_difference_in_changes_between_members_as_percent_of_their_mean_size": 8.3}}}]}